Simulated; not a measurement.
{"material": "perovskite SrTiO₃ with 1 Ba for Sr and 1 Zr for Ti in 8 formula units, with its cations in a quasi-random order, stress-free", "wanted": "its energy against competing phases", "series": ["perovskite SrTiO₃ with n times 1 Ba for Sr and 1 Zr for Ti, with its cations in a quasi-random order, stress-free: the share changes", "perovskite SrTiO₃ with 1 M for Sr and 1 Zr for Ti in 8 formula units, with its cations in a quasi-random order, stress-free: M changes", "perovskite SrTiO₃ with 1 Ba for Sr and 1 M for Ti in 8 formula units, with its cations in a quasi-random order, stress-free: M changes", "perovskite SrTiO₃ with 1 Ba for Sr in 8 formula units, made neutral, with its cations in a quasi-random order, stress-free: what makes it neutral changes", "perovskite ATiO₃ with 1 Ba for A and 1 Zr for Ti in 8 formula units, with its cations in a quasi-random order, stress-free: A changes"], "method": "Plane-wave PAW DFT in VASP 6.6.1 (a patched build, r10), at 0 K and without spin, in a neutral periodic cell, Sr₇BaTi₇ZrO₂₄. It has a cutoff of 600 eV, mostly the GW potentials, a correction for Pulay stress, and 8 k-points, moved a quarter of a step off Γ. Its cations' order is the one in that cell whose pair correlations are nearest to a random alloy's. The learned potential PET-MAD searched for distortions from 34 shaken starts, and PBEsol relaxed its lowest 3 minima and went on from the lowest. Each functional relaxed the atoms and the lattice itself, and went on downhill wherever a vibration at Γ was unstable, alone or with a strain, whose stiffness was taken from the learned potential. So only distortions with this cell's period were tried. Each other phase has its own search and relaxations, in a cell and on a k-mesh of its own. HSE06's energies are for the r²SCAN+rVV10 structures, as PBEsol's on a fine k-mesh plus the hybrid's change from it on a coarse one.", "definitions": "A formula unit is that of the undoped host, SrTiO₃, with its share of any added or missing atoms. Energies have no zero-point or thermal part, and no surfaces. A cell's framework is the bonds of the cations on Ti's sites, up to 1.3 times each one's mean length. The cell counts as its phase while it keeps most of the ideal framework's bonds, gains few others, and keeps roughly its shape, so it may be tilted, distorted, or rebuilt around a dopant. Coordinations are Hoppe's effective ones. Other compounds of these elements, which weren't tried, may lie lower.", "known_errors": ["These energies have no check against measurements for such oxides.", "In four cases, finer k-meshes moved these energies by up to 1.5 meV per formula unit (6% of that difference), and HSE06's by up to 4 meV (1% of that one).", "A doped cell is one arrangement, and not an average over them. So the arrangement, and the cell's shape, can decide the sign of a change, and of a trend with the share.", "The learned potential slightly favours polar forms. Of the first 135 cells that were searched again from another seed, two ended lower, by 1 and 4 meV per formula unit. "], "a_formula_unit_could_split_into": {"perovskite SrTiO₃": 0.875, "perovskite BaZrO₃": 0.125}, "its energy over the compounds into which it could split, in meV per formula unit": {"r²SCAN+rVV10": 82.3, "PBEsol": 66.1, "LDA": 75.6, "HSE06": 78.3, "methods_agree_on_the_sign": "yes"}, "each_phase_in_r²SCAN+rVV10": {"perovskite": {"space_group": "R3", "a_b_c_A": [3.942, 3.942, 3.942], "volume_per_formula_unit_A3": 61.24, "mean_bond_A_and_coordination": {"Sr": [2.738, 11.0], "Ba": [2.811, 11.6], "Ti": [1.949, 5.7], "Zr": [2.061, 6.0]}, "framework's_bonds": {"ideal": 48, "lost": 0, "new": 0}, "largest_shift_from_an_ideal_site_A": 0.28, "HSE06_gap_eV": 3.78}, "perovskite SrTiO₃": {"space_group": "Cc", "a_b_c_A": [3.899, 3.899, 3.894], "volume_per_formula_unit_A3": 59.2, "mean_bond_A_and_coordination": {"Sr": [2.743, 11.7], "Ti": [1.949, 5.9]}, "framework's_bonds": {"ideal": 24, "lost": 0, "new": 0}, "largest_shift_from_an_ideal_site_A": 0.13, "HSE06_gap_eV": 3.49}, "perovskite BaZrO₃": {"space_group": "I4/mcm", "a_b_c_A": [4.192, 4.197, 4.192], "volume_per_formula_unit_A3": 73.77, "mean_bond_A_and_coordination": {"Ba": [2.96, 11.9], "Zr": [2.098, 6.0]}, "framework's_bonds": {"ideal": 24, "lost": 0, "new": 0}, "largest_shift_from_an_ideal_site_A": 0.1, "HSE06_gap_eV": 4.75}}, "run_times": ["a search with the learned potential PET-MAD, 3 runs (20 to 40 atoms): 70 to 227 s each on 16 vCPUs (AMD EPYC, Intel Xeon).", "PBEsol relaxation in VASP, 4 runs (40 atoms): 338 to 1,236 s each on 32 vCPUs (AMD EPYC).", "PBEsol forces on displaced atoms in VASP, 5 runs (40 atoms): 1,195 to 2,494 s each on 32 vCPUs (AMD EPYC, Intel Xeon).", "r²SCAN+rVV10 relaxation in VASP (40 atoms): 1,294 s on 32 vCPUs (Intel Xeon).", "PBEsol permittivity and Born charges by perturbation theory in VASP, 2 runs (40 atoms): 1,724 to 2,068 s each on 32 vCPUs (AMD EPYC, Intel Xeon).", "r²SCAN+rVV10 forces on displaced atoms in VASP, 4 runs (40 atoms): 887 to 1,268 s each on 32 vCPUs (AMD EPYC, Intel Xeon).", "r²SCAN+rVV10 relaxation under constant forces in VASP, 7 runs (40 atoms): 698 to 1,881 s each on 32 vCPUs (AMD EPYC, Intel Xeon).", "r²SCAN+rVV10 levels on a fine mesh in VASP (40 atoms): 1,074 s on 32 vCPUs (AMD EPYC).", "PBEsol relaxation under constant forces in VASP, 3 runs (40 atoms): 389 to 1,291 s each on 32 vCPUs (AMD EPYC, Intel Xeon).", "PBEsol levels on a fine mesh in VASP, 2 runs (40 atoms): 527 to 765 s each on 32 vCPUs (AMD EPYC, Intel Xeon).", "LDA relaxation in VASP (40 atoms): 507 s on 32 vCPUs (AMD EPYC).", "LDA forces on displaced atoms in VASP (40 atoms): 1,257 s on 32 vCPUs (AMD EPYC).", "LDA permittivity and Born charges by perturbation theory in VASP (40 atoms): 2,184 s on 32 vCPUs (AMD EPYC).", "LDA relaxation under constant forces in VASP, 2 runs (40 atoms): 513 to 1,114 s each on 32 vCPUs (AMD EPYC).", "LDA levels on a fine mesh in VASP (40 atoms): 425 s on 32 vCPUs (Intel Xeon).", "HSE06 single point in VASP, 3 runs (20 to 40 atoms): 317 to 1,221 s each on 32 vCPUs (AMD EPYC).", "dielectric-dependent hybrid single point in VASP (40 atoms): 1,118 s on 32 vCPUs (AMD EPYC).", "PBEsol relaxation in VASP, 6 runs (20 atoms): 125 to 1,376 s each on 16 vCPUs (AMD EPYC, Intel Xeon).", "PBEsol forces on displaced atoms in VASP, 3 runs (20 atoms): 1,087 to 1,289 s each on 16 vCPUs (AMD EPYC).", "r²SCAN+rVV10 relaxation in VASP, 4 runs (20 atoms): 293 to 1,271 s each on 16 vCPUs (AMD EPYC, Intel Xeon).", "PBEsol permittivity and Born charges by perturbation theory in VASP, 2 runs (20 atoms): 784 to 1,308 s each on 16 vCPUs (AMD EPYC).", "r²SCAN+rVV10 forces on displaced atoms in VASP, 5 runs (20 atoms): 593 to 1,099 s each on 16 vCPUs (AMD EPYC).", "LDA relaxation in VASP, 2 runs (20 atoms): 296 to 856 s each on 16 vCPUs (AMD EPYC).", "LDA forces on displaced atoms in VASP, 3 runs (20 atoms): 135 to 508 s each on 16 vCPUs (AMD EPYC).", "PBEsol levels on a fine mesh in VASP, 2 runs (20 atoms): 147 to 176 s each on 16 vCPUs (AMD EPYC, Intel Xeon)."]}